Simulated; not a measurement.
{"formula": "Ca2Ni2Ge", "space_group": "Fdd2", "property": "Bader charges", "method": {"name": "r²SCAN, with Bader's analysis of the density", "program": "our DFT code", "known_error": "In our tests on over 100 crystals, our DFT code's and VASP's mean charges of an element differed by 0.01 e in the median, and by about 0.3 e at most, in perchlorates, where our DFT code's match a calculation with all the electrons."}, "notes": ["A Bader charge is not an oxidation state: in a salt it's usually smaller, and in an alloy it also counts how the atoms share the space.", "Our own script averages the atoms' charges, and gives any maximum of the density on a bond between two like atoms of a non-metal or metalloid to those atoms.", "Electrons between the atoms, as in an electride, count as an atom's unless the density has a maximum there."], "values": {"mean_charges_e": {"Ca": 1.3, "Ni": -0.86, "Ge": -0.89}, "mean_basin_volumes_Å3": {"Ca": 14.3, "Ni": 20.8, "Ge": 25.0}}, "structure": {"cell": {"a": 9.313, "b": 14.908, "c": 5.494}, "sites": [["Ca", "16b", 0.0827, 0.202, 0], ["Ni", "16b", 0.0925, 0.1272, 0.4955], ["Ge", "8a", 0, 0, 0.2787]], "relaxed_in": "r²SCAN", "starting_structure": "a guess, made by putting other elements into another crystal's structure, and relaxing or resizing it with learned potentials"}, "ground_state": {"method": "r²SCAN", "program": "our DFT code", "energy_above_hull_meV_per_atom": 35, "magnetic_order": "none"}, "run_times": {"this_property": ["Our DFT code, r²SCAN single point with Bader charges (10 atoms, 480 k-points): 62 s on 4 vCPUs (AMD EPYC)."]}}